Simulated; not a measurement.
{"material": "C2/c LuNbO₄(110) on P6₃/mmc Na₃P(10-11)", "family": "junctions of semiconductors and insulators", "design": {"substrate": "Na3P", "film": "LuNbO4", "fit": 1}, "method": "One abrupt interface between two stoichiometric slabs in vacuum, at 0 K, with the film strained to the substrate. Indices are on the axes of each space group's standard setting. Each crystal was relaxed beforehand in r²SCAN+rVV10 in VASP. The learned potential PET-MAD ranked its faces and endings, and with D3 chose the arrangement, and but for magnetic metals and some other magnets set the film's thinning and inner displacements and each slab's far face, which DFT holds as they are. r²SCAN+rVV10 in our DFT code (PAW, 480 eV, dipole correction) relaxed up to 6 Å on each side of the interface, and the same atoms of each slab alone, for up to three pairs of endings. The values are those of the pair with the highest work of separation less the cost of its two cuts, which is the potential's less what the bare slabs gain in DFT. Band edges are those of the unstrained bulk crystals in HSE06, plus any spin–orbit shift from r²SCAN in VASP, lined up by the atoms' potentials in each slab's middle, and followed to the interface along any field there.", "check_against_measurements": {"summary": "The valence offsets were compared with published measurements on 103 pairs, whatever face was measured, and the conduction offsets on 40, many of them derived from measured gaps. They were 0.91 and 0.93 eV off (root mean square). Half of the valence offsets were within 0.38 eV, but 19 missed by over 1 eV, and the worst by 3.9 eV. Sorted afterwards, those with a face that is said to be made neutral by a partly filled plane, or with a warning of a field, did no better than predicting no change, and those with a gap of over 6 eV were about 1.2 eV off. The work and the dipole are unchecked. About a fifth of the library was added after this comparison: most of its magnets, ordered alloys and semimetals, every crystal of over 24 atoms, and those with Pr, Nd or a noble gas.", "properties": {"valence offset": {"bar": "missed, with a mean error in a change of 0.92 eV, against a bar of 0.35 and 1.76 for predicting no change", "least_change_taken_as_resolved": "0.95 eV"}, "conduction offset": {"bar": "missed, with a mean error in a change of 0.70 eV, against a bar of 0.35 and 1.42 for predicting no change", "least_change_taken_as_resolved": "0.95 eV"}}}, "known_limit": "Where our DFT code holds a lanthanide's 4f shell in the core, it uses pslibrary's PAW files with an added f projector. That projector was set by agreement with VASP, so a repeat in VASP isn't wholly independent.", "warnings": ["The 4f electrons of Lu are held in the core, as for a trivalent atom, by pslibrary's PAW files with an added f projector that was set by agreement with VASP.", "Nothing tests how far the two crystals would react in time, or whether this interface could be grown. Other faces, endings or oxygen contents can give very different values."], "caution": "Some of these results are doubtful; see the notes after them.", "substrate": {"formula": "Na3P", "space_group": "P6_3/mmc", "lattice_lengths_A": [4.899, 4.899, 8.735], "face": "(10-11)", "cells_in_the_ending": 1, "outer_planes_before_relaxing": "Na, Na₂ at 1.3 Å, P at 1.9 Å, P at 2.6 Å", "on_the_relaxed_bare_face": "each element's outermost atom lies at a depth of 0.0 Å for Na and 1.3 Å for P", "hse06_gap_eV": 1.16, "r2scan_rvv10_gap_without_spin_orbit_coupling_eV": 1.0, "spin_orbit_coupling_included": false, "bare_ionisation_energy_eV": 2.92, "bare_electron_affinity_eV": 1.76}, "film": {"formula": "LuNbO4", "space_group": "C2/c", "lattice_lengths_A": [6.954, 10.71, 5.019], "face": "(110)", "cells_in_the_ending": 1, "outer_planes_before_relaxing": "LuO, O₂ at 0.6 Å, Nb at 1.3 Å, O at 1.6 Å", "on_the_relaxed_bare_face": "each element's outermost atom lies at a depth of 0.0 Å for O, 0.5 Å for Lu and 1.2 Å for Nb", "note": "The lattice lengths are the unstrained crystal's, and the bare levels the strained film's.", "hse06_gap_eV": 5.2, "r2scan_rvv10_gap_without_spin_orbit_coupling_eV": 4.1, "spin_orbit_coupling_included": true, "bare_ionisation_energy_eV": 6.74, "bare_electron_affinity_eV": 1.53}, "fit": "3 cells of LuNbO₄(110) on 2 of Na₃P(10-11), with [1-1-2] along [1-210], in 95.1 Å² and 240 atoms; the film is strained by +3.9% and +2.4% in the plane and −2.3% along its normal", "values": {"valence_offset_eV": -3.44, "conduction_offset_eV": 0.61, "work_of_separation_J_per_m2": 1.28, "shortest_distance_across_A": 2.17, "interface_dipole_eV": 0.38, "alignment": "straddling (type I), with the lower conduction edge in Na₃P and the higher valence edge in Na₃P"}, "standard_errors": {}, "definitions": {"valence_offset_eV": "The film's valence edge less the substrate's.", "conduction_offset_eV": "The film's conduction edge less the substrate's.", "work_of_separation_J_per_m2": "The energy to part the interface into two relaxed slabs, with the film still strained.", "shortest_distance_across_A": "The shortest distance between an atom of the substrate and one of the film.", "interface_dipole_eV": "How far joining raises the film's levels against the substrate's, from where a common vacuum level puts them."}, "search": ["the learned potential PET-MAD, with D3's dispersion, relaxed 32 placings of 2 pairs of endings, and has a work of separation of 1.44 J/m² for this one", "Na₃P ends, before relaxing and in one cell of its face, in Na, Na₂ at 1.3 Å, P at 1.9 Å, P at 2.6 Å", "LuNbO₄ ends, before relaxing and in one cell of its face, in LuO, O₂ at 0.6 Å, Nb at 1.3 Å, O at 1.6 Å"], "other_endings": ["in the same DFT with Na₃P ending in Na, Na₂ at 0.6 Å, P at 1.3 Å, P at 1.9 Å, which ranks 0.14 J/m² behind: valence offset −3.49 eV, conduction offset +0.55 eV, dipole +0.28 eV and work of separation 1.11 J/m², with a bare ionisation energy of 2.97 eV for Na₃P and O–Na nearest across (its joined cell's furthest atom, of Na, moved 1.77 Å; less sure, for a rearranged joined cell)"], "bonding": "shortest distance across 2.17 Å (O–Na, the film's atom first); contacts within 1.17 times their covalent radii and 0.7 Å of both atoms' shortest: O–Na 13.7 per nm² at 2.17–2.70 Å, Lu–P 3.2 per nm² at 2.75–2.82 Å", "structure": {"cell_A": [[-9.798, 0.0, 0.0], [-2.45, -9.71, 0.0], [0.0, 0.0, 56.0]], "symbols": "Na Na Na P P Na Na Na Na Na Na P P Na Na Na Na Na Na P P Na Na Na Na Na Na P P Na Na Na Na Na Na P P Na Na Na Na Na Na P P Na Na Na Na Na Na P P Na Na Na Na Na Na P P Na Na Na Na Na Na P P Na Na Na Na Na Na P P Na Na Na Na Na Na P P Na Na Na Na Na Na P P Na Na Na O Lu O O Nb O O Nb O O Lu O O Lu O O Nb O O Nb O O Lu O O Lu O O Nb O O Nb O O Lu O O Lu O O Nb O O Nb O O Lu O O Lu O O Nb O O Nb O O Lu O O Lu O O Nb O O Nb O O Lu O O Lu O O Nb O O Nb O O Lu O O Lu O O Nb O O Nb O O Lu O O Lu O O Nb O O Nb O O Lu O O Lu O O Nb O O Nb O O Lu O O Lu O O Nb O O Nb O O Lu O O Lu O O Nb O O Nb O O Lu O", "substrate_atoms": 96, "positions_from_the_learned_potential_A": [[-7.35, -7.02, 7.59], [-7.35, -3.17, 8.27], [-4.9, -0.3, 8.23], [-4.9, -8.05, 8.84], [-4.9, -2.75, 9.63], [-7.34, -0.81, 10.34], [-7.35, -7.74, 10.46], [-4.9, -5.5, 10.31], [-7.35, -3.63, 11.46], [-4.9, -1.63, 12.19], [-4.9, -7.9, 12.29], [-7.35, -6.15, 12.79], [-7.35, -0.9, 13.39], [-7.35, -8.67, 14.02], [-4.9, -5.45, 14.03], [-7.35, -3.51, 14.66], [-4.9, -1.61, 15.31], [-4.9, -9.38, 15.94], [-7.35, -6.16, 15.94], [-4.9, -4.22, 16.57], [-7.35, -8.76, 17.21], [-4.9, -6.82, 17.84], [-7.35, -3.6, 17.84], [-4.9, -1.66, 18.47], [-4.9, -9.47, 19.12], [-7.35, -7.53, 19.75], [-4.9, -4.3, 19.76], [-7.35, -2.36, 20.39], [-4.9, -6.91, 21.02], [-7.35, -4.97, 21.65], [-4.9, -1.74, 21.66], [-4.9, -9.51, 22.29], [-7.35, -7.61, 22.94], [-4.9, -5.67, 23.57], [-7.35, -2.45, 23.58], [-4.9, -0.51, 24.2], [-7.38, -5.02, 24.9], [-5.0, -3.04, 25.66], [-2.39, -0.38, 25.71], [-7.12, -7.78, 25.95], [-4.95, -5.82, 26.56], [-7.57, -3.73, 27.66], [-4.92, -0.03, 28.04], [-4.89, -8.34, 27.76], [-4.94, -4.05, 28.67], [-6.4, -2.15, 30.27], [-4.75, -8.68, 30.39], [-6.71, -6.39, 29.08], [-2.45, -7.02, 7.59], [-2.45, -3.17, 8.27], [-9.79, -0.3, 8.23], [-9.8, -8.05, 8.84], [-9.8, -2.75, 9.63], [-2.44, -0.81, 10.34], [-2.45, -7.74, 10.46], [-9.8, -5.5, 10.31], [-2.45, -3.63, 11.46], [-9.8, -1.63, 12.19], [-9.8, -7.9, 12.29], [-2.45, -6.15, 12.79], [-2.45, -0.9, 13.39], [-2.45, -8.67, 14.02], [-9.8, -5.45, 14.03], [-2.45, -3.51, 14.66], [-9.8, -1.61, 15.31], [-9.8, -9.38, 15.94], [-2.45, -6.16, 15.94], [-9.8, -4.22, 16.57], [-2.45, -8.76, 17.21], [-9.8, -6.82, 17.84], [-2.45, -3.6, 17.84], [-9.8, -1.66, 18.47], [-9.8, -9.47, 19.12], [-2.45, -7.53, 19.75], [-9.8, -4.3, 19.76], [-2.45, -2.36, 20.39], [-9.8, -6.91, 21.02], [-2.45, -4.97, 21.65], [-9.8, -1.74, 21.66], [-9.8, -9.51, 22.29], [-2.45, -7.61, 22.94], [-9.8, -5.67, 23.57], [-2.45, -2.45, 23.58], [-9.8, -0.51, 24.2], [-2.43, -5.12, 24.82], [-9.82, -2.9, 25.69], [-9.82, -9.7, 25.71], [-2.76, -7.85, 25.87], [-9.71, -5.96, 26.6], [-2.41, -4.15, 27.41], [-9.53, -0.04, 28.42], [-9.52, -8.02, 28.54], [-10.06, -2.71, 28.67], [-2.95, -2.05, 29.25], [-2.7, -7.02, 29.08], [-10.24, -5.18, 30.08], [-3.51, -5.6, 48.41], [-7.5, -6.62, 47.9], [-9.4, -5.51, 47.87], [-11.17, -7.67, 47.57], [-9.43, -3.73, 47.2], [-5.6, -6.83, 46.87], [-8.37, -7.38, 46.2], [-10.24, -7.03, 46.06], [-2.71, -6.42, 45.63], [-10.13, -5.33, 45.18], [-6.44, -7.5, 44.8], [-10.75, -8.34, 44.84], [-8.35, -6.95, 43.64], [-8.58, -4.59, 43.69], [-4.97, -6.73, 43.27], [-2.51, -5.63, 42.96], [-9.01, -8.22, 42.47], [-10.83, -7.9, 42.15], [-9.45, -5.39, 41.78], [-1.47, -5.07, 41.45], [-7.97, -7.65, 40.96], [-5.51, -6.55, 40.66], [-7.63, -5.47, 40.26], [-2.1, -6.32, 40.23], [-9.53, -4.97, 39.16], [-8.08, -9.04, 39.12], [-10.2, -7.97, 38.73], [-7.74, -6.86, 38.43], [-10.17, -6.21, 37.93], [-2.18, -5.9, 37.61], [-4.89, -6.62, 37.24], [-6.7, -6.3, 36.92], [-9.12, -5.65, 36.42], [-10.78, -7.78, 36.12], [-3.09, -6.73, 35.73], [-7.32, -7.54, 35.67], [-9.08, -9.36, 34.57], [-9.3, -7.04, 34.59], [-1.62, -6.03, 34.12], [-8.98, -4.89, 33.84], [-1.58, -4.23, 33.53], [-7.51, -7.07, 33.07], [-10.22, -7.75, 32.52], [-2.28, -7.66, 32.19], [-10.58, -3.83, 31.9], [-2.44, -6.06, 31.18], [-8.53, -8.1, 31.26], [-8.21, -5.78, 30.94], [-7.59, -8.83, 48.41], [-9.14, -0.14, 47.9], [-3.69, -8.75, 47.87], [-3.0, -1.19, 47.57], [-3.71, -6.97, 47.2], [-7.24, -0.36, 46.87], [-10.0, -0.91, 46.2], [-2.08, -0.56, 46.06], [-6.8, -9.66, 45.63], [-4.41, -8.56, 45.18], [-8.07, -1.02, 44.8], [-2.59, -1.87, 44.84], [-0.18, -0.48, 43.64], [-2.86, -7.83, 43.69], [-6.6, -0.26, 43.27], [-6.59, -8.87, 42.96], [-0.85, -1.75, 42.47], [-2.66, -1.43, 42.15], [-3.74, -8.62, 41.78], [-5.55, -8.3, 41.45], [-9.61, -1.18, 40.96], [-7.14, -0.07, 40.66], [-11.71, -8.71, 40.26], [-6.19, -9.55, 40.23], [-3.82, -8.2, 39.16], [-9.71, -2.57, 39.12], [-2.04, -1.49, 38.73], [-9.37, -0.39, 38.43], [-4.45, -9.45, 37.93], [-6.26, -9.14, 37.61], [-6.52, -0.15, 37.24], [-10.78, -9.53, 36.92], [-3.41, -8.88, 36.42], [-2.6, -1.31, 36.1], [-4.72, -0.22, 35.74], [-8.93, -1.05, 35.65], [-0.88, -2.87, 34.59], [-1.11, -0.54, 34.56], [-5.71, -9.22, 34.1], [-3.29, -8.12, 33.75], [-5.68, -7.42, 33.4], [-9.11, -0.73, 33.07], [-1.99, -1.2, 32.45], [-3.89, -1.03, 32.38], [-4.8, -6.91, 31.82], [-6.59, -9.1, 31.47], [-9.96, -1.83, 31.33], [-2.59, -8.95, 30.92], [-9.23, -2.36, 48.41], [-3.42, -3.38, 47.9], [-5.32, -2.27, 47.87], [-7.09, -4.43, 47.57], [-5.34, -0.49, 47.2], [-1.52, -3.59, 46.87], [-4.29, -4.14, 46.2], [-6.16, -3.79, 46.06], [-8.43, -3.19, 45.63], [-6.05, -2.09, 45.18], [-2.36, -4.26, 44.8], [-6.67, -5.11, 44.84], [-4.26, -3.72, 43.64], [-4.49, -1.36, 43.69], [-0.89, -3.5, 43.27], [-8.22, -2.4, 42.96], [-4.93, -4.98, 42.47], [-6.75, -4.67, 42.15], [-5.37, -2.15, 41.78], [-7.18, -1.83, 41.45], [-3.89, -4.41, 40.96], [-1.43, -3.31, 40.66], [-3.55, -2.24, 40.26], [-7.82, -3.08, 40.23], [-5.45, -1.73, 39.16], [-4.0, -5.8, 39.12], [-6.12, -4.73, 38.73], [-3.66, -3.63, 38.43], [-6.08, -2.98, 37.93], [-7.9, -2.66, 37.61], [-10.6, -3.38, 37.24], [-2.62, -3.06, 36.92], [-5.04, -2.41, 36.42], [-6.68, -4.55, 36.12], [-8.78, -3.47, 35.74], [-3.18, -4.31, 35.65], [-5.0, -6.16, 34.58], [-5.19, -3.78, 34.6], [-7.25, -2.75, 34.25], [-4.88, -1.63, 33.89], [-7.3, -1.01, 33.47], [-3.38, -3.97, 33.1], [-6.03, -4.54, 32.55], [-7.89, -4.58, 32.31], [-6.45, -0.52, 31.87], [-8.08, -2.87, 31.62], [-4.26, -4.74, 31.27], [-4.2, -2.34, 31.15]], "relaxed_positions_A": [[-7.35, -7.02, 7.59], [-7.35, -3.17, 8.27], [-4.9, -0.3, 8.23], [-4.9, -8.05, 8.84], [-4.9, -2.75, 9.63], [-7.34, -0.81, 10.34], [-7.35, -7.74, 10.46], [-4.9, -5.5, 10.31], [-7.35, -3.63, 11.46], [-4.9, -1.63, 12.19], [-4.9, -7.9, 12.29], [-7.35, -6.15, 12.79], [-7.35, -0.9, 13.39], [-7.35, -8.67, 14.02], [-4.9, -5.45, 14.03], [-7.35, -3.51, 14.66], [-4.9, -1.61, 15.31], [-4.9, -9.38, 15.94], [-7.35, -6.16, 15.94], [-4.9, -4.22, 16.57], [-7.35, -8.76, 17.21], [-4.9, -6.82, 17.84], [-7.35, -3.6, 17.84], [-4.9, -1.66, 18.47], [-4.9, -9.47, 19.12], [-7.35, -7.53, 19.75], [-4.9, -4.3, 19.76], [-7.35, -2.36, 20.39], [-4.9, -6.91, 21.02], [-7.35, -4.97, 21.65], [-4.9, -1.74, 21.66], [-4.9, -9.51, 22.29], [-7.35, -7.61, 22.94], [-4.9, -5.67, 23.57], [-7.35, -2.45, 23.58], [-4.9, -0.51, 24.2], [-7.38, -5.02, 24.94], [-5.0, -3.05, 25.65], [-2.4, -0.42, 25.73], [-7.05, -7.77, 25.9], [-4.93, -5.82, 26.6], [-7.54, -3.66, 27.65], [-4.98, -0.0, 27.96], [-4.92, -8.38, 27.79], [-4.94, -4.1, 28.73], [-6.4, -2.11, 30.27], [-4.77, -8.66, 30.4], [-6.81, -6.39, 29.03], [-2.45, -7.02, 7.59], [-2.45, -3.17, 8.27], [-9.79, -0.3, 8.23], [-9.8, -8.05, 8.84], [-9.8, -2.75, 9.63], [-2.44, -0.81, 10.34], [-2.45, -7.74, 10.46], [-9.8, -5.5, 10.31], [-2.45, -3.63, 11.46], [-9.8, -1.63, 12.19], [-9.8, -7.9, 12.29], [-2.45, -6.15, 12.79], [-2.45, -0.9, 13.39], [-2.45, -8.67, 14.02], [-9.8, -5.45, 14.03], [-2.45, -3.51, 14.66], [-9.8, -1.61, 15.31], [-9.8, -9.38, 15.94], [-2.45, -6.16, 15.94], [-9.8, -4.22, 16.57], [-2.45, -8.76, 17.21], [-9.8, -6.82, 17.84], [-2.45, -3.6, 17.84], [-9.8, -1.66, 18.47], [-9.8, -9.47, 19.12], [-2.45, -7.53, 19.75], [-9.8, -4.3, 19.76], [-2.45, -2.36, 20.39], [-9.8, -6.91, 21.02], [-2.45, -4.97, 21.65], [-9.8, -1.74, 21.66], [-9.8, -9.51, 22.29], [-2.45, -7.61, 22.94], [-9.8, -5.67, 23.57], [-2.45, -2.45, 23.58], [-9.8, -0.51, 24.2], [-2.43, -5.13, 24.85], [-9.81, -2.92, 25.68], [-9.83, -9.67, 25.68], [-2.81, -7.87, 25.87], [-9.69, -6.0, 26.65], [-2.4, -4.09, 27.41], [-9.55, -0.05, 28.42], [-9.53, -8.02, 28.69], [-10.06, -2.72, 28.73], [-2.97, -1.99, 29.21], [-2.75, -6.96, 29.07], [-10.24, -5.22, 30.11], [-3.48, -5.61, 48.4], [-7.48, -6.63, 47.89], [-9.37, -5.52, 47.86], [-11.14, -7.68, 47.56], [-9.4, -3.75, 47.2], [-5.57, -6.85, 46.87], [-8.34, -7.4, 46.19], [-10.21, -7.05, 46.06], [-2.68, -6.44, 45.62], [-10.1, -5.34, 45.17], [-6.41, -7.51, 44.79], [-10.73, -8.36, 44.83], [-8.32, -6.97, 43.63], [-8.55, -4.61, 43.68], [-4.94, -6.75, 43.26], [-2.48, -5.65, 42.95], [-8.98, -8.23, 42.46], [-10.8, -7.92, 42.14], [-9.42, -5.4, 41.77], [-1.44, -5.08, 41.45], [-7.94, -7.67, 40.95], [-5.48, -6.56, 40.65], [-7.6, -5.49, 40.26], [-2.07, -6.33, 40.22], [-9.5, -4.98, 39.15], [-8.05, -9.06, 39.11], [-10.17, -7.98, 38.72], [-7.71, -6.88, 38.42], [-10.14, -6.23, 37.92], [-2.15, -5.91, 37.61], [-4.86, -6.63, 37.23], [-6.67, -6.31, 36.91], [-9.09, -5.66, 36.42], [-10.76, -7.79, 36.13], [-3.07, -6.74, 35.71], [-7.31, -7.56, 35.69], [-9.08, -9.39, 34.62], [-9.28, -7.05, 34.59], [-1.55, -6.0, 34.22], [-8.92, -4.9, 33.91], [-1.58, -4.23, 33.55], [-7.52, -7.09, 33.12], [-10.2, -7.77, 32.57], [-2.26, -7.7, 32.21], [-10.49, -3.85, 31.97], [-2.43, -6.06, 31.27], [-8.51, -8.11, 31.31], [-8.2, -5.76, 31.0], [-7.56, -8.85, 48.4], [-9.11, -0.16, 47.89], [-3.66, -8.76, 47.86], [-2.97, -1.21, 47.56], [-3.68, -6.98, 47.2], [-7.21, -0.37, 46.87], [-9.97, -0.92, 46.19], [-2.05, -0.57, 46.06], [-6.77, -9.68, 45.62], [-4.39, -8.58, 45.17], [-8.05, -1.04, 44.79], [-2.56, -1.88, 44.83], [-0.15, -0.5, 43.63], [-2.83, -7.85, 43.68], [-6.57, -0.28, 43.26], [-6.56, -8.89, 42.95], [-0.82, -1.76, 42.46], [-2.63, -1.45, 42.14], [-3.71, -8.64, 41.77], [-5.52, -8.32, 41.45], [-9.58, -1.19, 40.95], [-7.11, -0.09, 40.65], [-11.69, -8.73, 40.26], [-6.16, -9.57, 40.22], [-3.79, -8.22, 39.15], [-9.68, -2.58, 39.11], [-2.01, -1.51, 38.72], [-9.34, -0.41, 38.42], [-4.42, -9.47, 37.92], [-6.24, -9.15, 37.61], [-6.49, -0.16, 37.23], [-10.75, -9.55, 36.91], [-3.38, -8.9, 36.42], [-2.58, -1.32, 36.12], [-4.71, -0.24, 35.73], [-8.93, -1.07, 35.67], [-0.88, -2.89, 34.64], [-1.09, -0.55, 34.55], [-5.66, -9.22, 34.18], [-3.22, -8.12, 33.82], [-5.7, -7.43, 33.43], [-9.12, -0.72, 33.1], [-1.96, -1.25, 32.53], [-3.86, -1.06, 32.41], [-4.79, -6.93, 31.88], [-6.55, -9.08, 31.58], [-9.95, -1.84, 31.35], [-2.62, -8.99, 30.98], [-9.2, -2.37, 48.4], [-3.39, -3.39, 47.89], [-5.29, -2.29, 47.86], [-7.06, -4.44, 47.56], [-5.32, -0.51, 47.2], [-1.49, -3.61, 46.87], [-4.26, -4.16, 46.19], [-6.13, -3.81, 46.06], [-8.4, -3.2, 45.62], [-6.02, -2.1, 45.17], [-2.33, -4.28, 44.79], [-6.64, -5.12, 44.83], [-4.24, -3.73, 43.63], [-4.47, -1.37, 43.68], [-0.86, -3.51, 43.26], [-8.19, -2.41, 42.95], [-4.9, -5.0, 42.46], [-6.72, -4.68, 42.14], [-5.34, -2.17, 41.77], [-7.15, -1.84, 41.45], [-3.86, -4.43, 40.95], [-1.4, -3.33, 40.65], [-3.52, -2.25, 40.26], [-7.79, -3.09, 40.22], [-5.42, -1.75, 39.15], [-3.97, -5.82, 39.11], [-6.09, -4.74, 38.72], [-3.63, -3.64, 38.42], [-6.05, -2.99, 37.92], [-7.87, -2.68, 37.61], [-10.57, -3.4, 37.23], [-2.59, -3.08, 36.91], [-5.01, -2.42, 36.42], [-6.65, -4.56, 36.14], [-8.76, -3.49, 35.73], [-3.19, -4.32, 35.66], [-5.0, -6.18, 34.62], [-5.17, -3.8, 34.59], [-7.22, -2.74, 34.3], [-4.82, -1.65, 33.94], [-7.31, -1.02, 33.49], [-3.38, -3.98, 33.12], [-6.02, -4.55, 32.6], [-7.89, -4.54, 32.34], [-6.4, -0.53, 31.94], [-8.04, -2.79, 31.7], [-4.26, -4.76, 31.31], [-4.17, -2.34, 31.17]], "largest_force_eV_per_A": 0.013}, "notes_on_the_results": {"warnings": ["In the slab of LuNbO₄, the elements' potentials have shifted from the bulk's by amounts that differ by 0.29 eV, and their mean places its edges.", "The joined cell has rearranged, moving an atom of Na in Na₃P by 3.0 Å, and another search could end elsewhere."]}, "run_times": ["structure search with the learned potential PET-MAD and D3 (240 atoms): 665 s on 16 vCPUs (AMD EPYC).", "r²SCAN+rVV10 potentials and edges of a bulk crystal in our DFT code (8 atoms): 24 s on 16 vCPUs (Intel Xeon).", "HSE06 band edges of a bulk crystal in our DFT code (8 atoms): 6 s on 16 vCPUs (AMD EPYC).", "r²SCAN+rVV10 potentials and edges of a bulk crystal in our DFT code (12 atoms): 8 s on 16 vCPUs (AMD EPYC).", "HSE06 band edges of a bulk crystal in our DFT code (12 atoms): 42 s on 16 vCPUs (AMD EPYC).", "r²SCAN+rVV10 relaxation of a slab in our DFT code, 4 runs (144 to 240 atoms): 337 to 3,937 s each on 16 vCPUs (AMD EPYC).", "r²SCAN+rVV10 single point of a slab in our DFT code, 3 runs (144 to 240 atoms): 149 to 576 s each on 16 vCPUs (AMD EPYC).", "r²SCAN+rVV10 relaxation of a slab in our DFT code, 2 runs (96 atoms): 31 to 102 s each on 16 vCPUs (AMD EPYC, Intel Xeon).", "r²SCAN+rVV10 single point of a slab in our DFT code, 2 runs (96 atoms): 23 to 79 s each on 16 vCPUs (AMD EPYC, Intel Xeon)."]}